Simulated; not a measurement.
{"formula": "Sc3Mn2Si3", "space_group": "Cmcm", "property": "Bader charges", "method": {"name": "r²SCAN, with Bader's analysis of the density", "program": "our DFT code", "known_error": "In our tests on over 100 crystals, our DFT code's and VASP's mean charges of an element differed by 0.01 e in the median, and by about 0.3 e at most, in perchlorates, where our DFT code's match a calculation with all the electrons."}, "notes": ["Sites are numbered by element in the order of the structure's list, and are given only where an element's atoms differ by 0.05 e or more.", "A Bader charge is not an oxidation state: in a salt it's usually smaller, and in an alloy it also counts how the atoms share the space.", "Our own script averages the atoms' charges, and gives any maximum of the density on a bond between two like atoms of a non-metal or metalloid to those atoms.", "Electrons between the atoms, as in an electride, count as an atom's unless the density has a maximum there.", "The remaining notes are on the crystal's structure and ground state.", "r²SCAN can give a metal moments that are too large, or that the real one lacks, and can choose the wrong order."], "values": {"mean_charges_e": {"Sc": 1.51, "Mn": -0.04, "Si": -1.49}, "charges_of_unlike_sites_e": {"Si1": -1.88, "Si2": -1.29}, "mean_basin_volumes_Å3": {"Sc": 11.7, "Mn": 15.5, "Si": 23.1}}, "structure": {"cell": {"a": 3.969, "b": 10.389, "c": 13.135}, "sites": [["Sc", "4c", 0, 0.1443, 0.25], ["Sc", "8f", 0, 0.4302, 0.1149], ["Mn", "8f", 0, 0.2801, 0.5855], ["Si", "4c", 0, 0.844, 0.25], ["Si", "8f", 0, 0.1046, 0.0407]], "relaxed_in": "r²SCAN", "starting_structure": "a guess, made by putting other elements into another crystal's structure, and relaxing or resizing it with learned potentials"}, "ground_state": {"method": "r²SCAN", "program": "our DFT code", "energy_above_hull_meV_per_atom": 2, "magnetic_order": "antiferromagnetic"}, "run_times": {"this_property": ["Our DFT code, r²SCAN single point with Bader charges (16 atoms, 450 k-points, spin-polarised): 2.0 min on 16 vCPUs (AMD EPYC)."]}}